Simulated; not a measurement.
{"material": "Pmmn Ag₃Sn(100) on P6₃mc InN(10-10)", "family": "metals on semiconductors and insulators", "design": {"substrate": "InN", "film": "Ag3Sn", "fit": 1}, "method": "One abrupt interface between two stoichiometric slabs in vacuum, at 0 K, with the film strained to the substrate. Each crystal was relaxed beforehand in r²SCAN+rVV10 in VASP. The learned potential PET-MAD ranked its faces and endings, and with D3 chose the arrangement, and but for a ferromagnet set the film's thinning and inner displacements and each slab's far face, which DFT holds as they are. r²SCAN+rVV10 in our DFT code (PAW, 480 eV, dipole correction) relaxed up to 6 Å on each side of the interface, and the same atoms of each slab alone, for up to three pairs of endings. The values are those of the pair with the highest work of separation less what its two cuts cost in the potential. Band edges are those of the unstrained bulk crystals in HSE06, plus any spin–orbit shift from r²SCAN in VASP, lined up by the atoms' potentials in each slab's middle, and followed to the interface along any field there.", "check_against_measurements": {"summary": "The barriers were compared with published measurements on 249 pairs, whatever face was measured and with a pair's two barriers related by its measured gap, and were 0.45 eV off for electrons and 0.53 for holes (root mean square), with the largest misses on wide gaps. Their differences between two substrates under one metal beat predicting none, though for electrons only narrowly without the gaps of over 5 eV, but those between two metals on one substrate didn't: they were 0.44 eV off against 0.38, though 70% of those measured at 0.2 eV or more had the right sign. The works were compared with those of 62 pairs, mostly from liquid drops on ceramics or glass and then raised by 28% (the median by which the solid metals' calculated surface energies exceed their liquids' measured surface tensions), and were 0.76 J/m² too high on average, most of all on nitrides, SiC and diamond, and their differences were worse than predicting none (1.04 against 0.54 J/m²). The dipole is unchecked. Where two metals' barriers were calculated to differ by 0.65 eV or more, the measured difference was typically a third of that, so a ranking of metals is the calculation's, and may not hold in real contacts. The 25 electron barriers that were calculated at 0.6 eV or less, with 1.5 eV or more for holes, were 0.5 eV too low on average. About a fifth of the library was added after this comparison: most of its magnets, ordered alloys and semimetals, every crystal of over 24 atoms, and those with Pr, Nd or a noble gas. Eleven electron barriers with those metals, seven of them Cr's, were then 0.77 eV off, or 0.43 without Cr on BN, which was 2.2 eV too low. Three more were stopped unfinished.", "properties": {"electron barrier": {"bar": "missed, with an error in a change of substrate of 0.63 eV, against a bar of 0.40 and 1.31 for predicting no change", "least_change_taken_as_resolved": "0.65 eV"}, "hole barrier": {"bar": "missed, with an error in a change of substrate of 0.80 eV, against a bar of 0.40 and 1.71 for predicting no change", "least_change_taken_as_resolved": "0.8 eV"}}, "failed": {"a barrier's change between two metals on one substrate": "an error of 0.44 eV, against a bar of 0.40 and 0.38 for predicting no change", "work of separation": "an error in a change of 1.04 J/m², against a bar of 0.45 and 0.54 for predicting no change"}}, "warnings": ["Nothing tests whether the two crystals would react, or whether this interface could be grown. Other faces, endings or oxygen contents can give very different values."], "caution": "Some of these results are doubtful; see the notes after them.", "substrate": {"formula": "InN", "space_group": "P6_3mc", "lattice_lengths_A": [3.54, 3.54, 5.723], "face": "(10-10)", "cells_in_the_ending": 1, "outer_planes_before_relaxing": "InN, InN at 1.0 Å", "hse06_gap_eV": 0.68, "spin_orbit_coupling_included": true, "bare_ionisation_energy_eV": 5.89, "bare_electron_affinity_eV": 5.21}, "film": {"formula": "Ag3Sn", "space_group": "Pmmn", "lattice_lengths_A": [4.764, 6.022, 5.165], "face": "(100)", "cells_in_the_ending": 1, "outer_planes_before_relaxing": "Ag₃Sn, Ag₃Sn at 2.4 Å", "bare_work_function_eV": 4.56}, "fit": "2 cells of Ag₃Sn(100) on 3 of InN(10-10), with [010] along [0001], in 60.8 Å² and 136 atoms; the film is strained by +2.8% and −5.0% in the plane and +1.6% along its normal", "values": {"electron_barrier_eV": -0.53, "hole_barrier_eV": 1.21, "work_of_separation_J_per_m2": 1.57, "shortest_distance_across_A": 2.18, "interface_dipole_eV": -0.12}, "standard_errors": {"electron_barrier_eV": 0.53, "hole_barrier_eV": 0.53}, "definitions": {"electron_barrier_eV": "The substrate's conduction edge less the Fermi level.", "hole_barrier_eV": "The Fermi level less the substrate's valence edge.", "work_of_separation_J_per_m2": "The energy to part the interface into two relaxed slabs, with the film still strained.", "shortest_distance_across_A": "The shortest distance between an atom of the substrate and one of the film.", "interface_dipole_eV": "How far joining raises the film's levels against the substrate's, from where a common vacuum level puts them.", "standard_errors": "Rough allowances for tied endings, a field in a slab or charge in r²SCAN's bands. They aren't statistical, and leave out the method's own error."}, "search": ["the learned potential PET-MAD, with D3's dispersion, relaxed 32 placings, and has a work of separation of 1.61 J/m² for this one", "InN ends, before relaxing and in one cell of its face, in InN, InN at 1.0 Å", "Ag₃Sn ends, before relaxing and in one cell of its face, in Ag₃Sn, Ag₃Sn at 2.4 Å"], "other_endings": [], "bonding": "shortest distance across 2.18 Å (Sn–N, the film's atom first); contacts within 1.17 times their covalent radii and 0.7 Å of both atoms' shortest: Sn–N 3.3 per nm² at 2.18–2.19 Å, Ag–N 1.6 per nm² at 2.50 Å, Ag–In 9.9 per nm² at 2.73–3.30 Å", "structure": {"cell_A": [[0.0, 5.723, 0.0], [-10.621, 0.0, 0.0], [0.0, 0.0, 48.0]], "symbols": "In N In N In N In N In N In N In N In N In N In N In N In N In N In N In N In N In N In N In N In N In N In N In N In N In N In N In N In N In N In N In N In N In N In N In N In N In N In N In N In N In N In N In N In N In N In N In N In N Ag Ag Ag Sn Ag Ag Ag Sn Ag Ag Ag Sn Ag Ag Ag Sn Ag Ag Ag Sn Ag Ag Ag Sn Ag Ag Ag Sn Ag Ag Ag Sn Ag Ag Ag Sn Ag Ag Ag Sn", "substrate_atoms": 96, "positions_from_the_learned_potential_A": [[-5.31, 5.55, 6.85], [-5.31, 3.54, 6.57], [-7.08, 2.88, 7.5], [-7.08, 0.72, 7.58], [-3.54, 5.71, 9.68], [-3.54, 3.56, 9.61], [-5.31, 2.89, 10.63], [-5.31, 0.71, 10.64], [-5.31, 0.01, 12.69], [-5.31, 3.57, 12.69], [-7.08, 2.87, 13.71], [-7.08, 0.7, 13.71], [-3.54, 0.01, 15.75], [-3.54, 3.57, 15.75], [-5.31, 2.87, 16.77], [-5.31, 0.7, 16.77], [-5.31, 0.01, 18.82], [-5.31, 3.57, 18.82], [-7.08, 2.87, 19.84], [-7.08, 0.7, 19.84], [-3.54, 0.01, 21.88], [-3.54, 3.57, 21.88], [-5.31, 2.87, 22.91], [-5.31, 0.7, 22.91], [-5.33, 0.01, 24.95], [-5.32, 3.57, 24.96], [-7.08, 2.87, 25.96], [-7.08, 0.7, 26.03], [-3.49, 0.0, 27.97], [-3.54, 3.56, 28.0], [-5.31, 2.91, 29.04], [-5.24, 0.73, 29.02], [-1.77, 5.55, 6.85], [-1.77, 3.54, 6.57], [-3.54, 2.88, 7.5], [-3.54, 0.72, 7.58], [-0.0, 5.71, 9.68], [-0.0, 3.56, 9.61], [-1.77, 2.89, 10.63], [-1.77, 0.71, 10.64], [-1.77, 0.01, 12.69], [-1.77, 3.57, 12.69], [-3.54, 2.87, 13.71], [-3.54, 0.7, 13.71], [-0.0, 0.01, 15.75], [-0.0, 3.57, 15.75], [-1.77, 2.87, 16.77], [-1.77, 0.7, 16.77], [-1.77, 0.01, 18.82], [-1.77, 3.57, 18.82], [-3.54, 2.87, 19.84], [-3.54, 0.7, 19.84], [-0.0, 0.01, 21.88], [-0.0, 3.57, 21.88], [-1.77, 2.87, 22.91], [-1.77, 0.7, 22.91], [-1.77, 0.0, 24.92], [-1.77, 3.56, 24.95], [-3.54, 2.86, 25.94], [-3.54, 0.7, 25.94], [-0.05, 0.0, 27.96], [-0.0, 3.56, 27.99], [-1.77, 2.83, 29.01], [-1.77, 0.66, 29.08], [-8.85, 5.55, 6.85], [-8.85, 3.54, 6.57], [-0.0, 2.88, 7.5], [-0.0, 0.72, 7.58], [-7.08, 5.71, 9.68], [-7.08, 3.56, 9.61], [-8.85, 2.89, 10.63], [-8.85, 0.71, 10.64], [-8.85, 0.01, 12.69], [-8.85, 3.57, 12.69], [-10.62, 2.87, 13.71], [-10.62, 0.7, 13.71], [-7.08, 0.01, 15.75], [-7.08, 3.57, 15.75], [-8.85, 2.87, 16.77], [-8.85, 0.7, 16.77], [-8.85, 0.01, 18.82], [-8.85, 3.57, 18.82], [-10.62, 2.87, 19.84], [-10.62, 0.7, 19.84], [-7.08, 0.01, 21.88], [-7.08, 3.57, 21.88], [-8.85, 2.87, 22.91], [-8.85, 0.7, 22.91], [-8.83, 0.01, 24.95], [-8.84, 3.57, 24.96], [-10.62, 2.86, 25.94], [-0.0, 0.7, 25.94], [-7.08, 0.03, 28.1], [-7.07, 3.59, 28.02], [-8.84, 2.92, 29.03], [-8.92, 0.73, 29.0], [-9.83, 3.37, 41.23], [-1.81, 4.81, 41.17], [-1.8, 1.94, 41.16], [-9.8, 0.51, 41.43], [-2.75, 0.51, 38.8], [-0.08, 4.83, 38.81], [-0.08, 1.92, 38.81], [-2.74, 3.37, 38.77], [-9.83, 3.37, 36.37], [-1.81, 4.8, 36.37], [-1.8, 1.94, 36.37], [-9.78, 0.51, 36.37], [-2.67, 0.53, 33.88], [-0.15, 4.84, 33.87], [-0.08, 1.94, 33.97], [-2.71, 3.43, 33.92], [-9.78, 3.37, 31.59], [-1.73, 4.96, 31.06], [-1.72, 2.04, 31.63], [-9.5, 0.46, 31.09], [-4.52, 3.37, 41.23], [-7.12, 4.81, 41.17], [-7.11, 1.94, 41.16], [-4.48, 0.51, 41.43], [-8.06, 0.51, 38.8], [-5.4, 4.83, 38.81], [-5.39, 1.92, 38.81], [-8.05, 3.37, 38.77], [-4.52, 3.37, 36.37], [-7.12, 4.8, 36.37], [-7.12, 1.94, 36.37], [-4.47, 0.51, 36.37], [-8.02, 0.5, 33.94], [-5.4, 4.8, 33.98], [-5.36, 1.92, 33.97], [-8.09, 3.37, 34.02], [-4.4, 3.35, 31.61], [-7.06, 4.72, 31.6], [-7.05, 1.94, 31.65], [-4.6, 0.45, 31.1]], "relaxed_positions_A": [[-5.31, 5.55, 6.85], [-5.31, 3.54, 6.57], [-7.08, 2.88, 7.5], [-7.08, 0.72, 7.58], [-3.54, 5.71, 9.68], [-3.54, 3.56, 9.61], [-5.31, 2.89, 10.63], [-5.31, 0.71, 10.64], [-5.31, 0.01, 12.69], [-5.31, 3.57, 12.69], [-7.08, 2.87, 13.71], [-7.08, 0.7, 13.71], [-3.54, 0.01, 15.75], [-3.54, 3.57, 15.75], [-5.31, 2.87, 16.77], [-5.31, 0.7, 16.77], [-5.31, 0.01, 18.82], [-5.31, 3.57, 18.82], [-7.08, 2.87, 19.84], [-7.08, 0.7, 19.84], [-3.54, 0.01, 21.88], [-3.54, 3.57, 21.88], [-5.31, 2.87, 22.91], [-5.31, 0.7, 22.91], [-5.32, 0.01, 24.96], [-5.32, 3.57, 24.95], [-7.08, 2.87, 25.97], [-7.08, 0.7, 26.03], [-3.48, 0.01, 27.97], [-3.53, 3.56, 27.99], [-5.3, 2.92, 29.03], [-5.23, 0.73, 29.02], [-1.77, 5.55, 6.85], [-1.77, 3.54, 6.57], [-3.54, 2.88, 7.5], [-3.54, 0.72, 7.58], [-0.0, 5.71, 9.68], [-0.0, 3.56, 9.61], [-1.77, 2.89, 10.63], [-1.77, 0.71, 10.64], [-1.77, 0.01, 12.69], [-1.77, 3.57, 12.69], [-3.54, 2.87, 13.71], [-3.54, 0.7, 13.71], [0.0, 0.01, 15.75], [0.0, 3.57, 15.75], [-1.77, 2.87, 16.77], [-1.77, 0.7, 16.77], [-1.77, 0.01, 18.82], [-1.77, 3.57, 18.82], [-3.54, 2.87, 19.84], [-3.54, 0.7, 19.84], [0.0, 0.01, 21.88], [0.0, 3.57, 21.88], [-1.77, 2.87, 22.91], [-1.77, 0.7, 22.91], [-1.77, 0.0, 24.93], [-1.77, 3.56, 24.94], [-3.54, 2.86, 25.95], [-3.54, 0.7, 25.93], [-0.05, 0.01, 27.97], [0.0, 3.56, 27.99], [-1.76, 2.86, 29.06], [-1.76, 0.67, 29.05], [-8.85, 5.55, 6.85], [-8.85, 3.54, 6.57], [0.0, 2.88, 7.5], [-0.0, 0.72, 7.58], [-7.08, 5.71, 9.68], [-7.08, 3.56, 9.61], [-8.85, 2.89, 10.63], [-8.85, 0.71, 10.64], [-8.85, 0.01, 12.69], [-8.85, 3.57, 12.69], [-10.62, 2.87, 13.71], [-10.62, 0.7, 13.71], [-7.08, 0.01, 15.75], [-7.08, 3.57, 15.75], [-8.85, 2.87, 16.77], [-8.85, 0.7, 16.77], [-8.85, 0.01, 18.82], [-8.85, 3.57, 18.82], [-10.62, 2.87, 19.84], [-10.62, 0.7, 19.84], [-7.08, 0.01, 21.88], [-7.08, 3.57, 21.88], [-8.85, 2.87, 22.91], [-8.85, 0.7, 22.91], [-8.83, 0.01, 24.96], [-8.84, 3.57, 24.95], [-10.62, 2.86, 25.95], [0.0, 0.7, 25.93], [-7.08, 0.03, 28.11], [-7.07, 3.59, 28.02], [-8.85, 2.93, 29.04], [-8.92, 0.74, 29.0], [-9.84, 3.38, 41.25], [-1.81, 4.82, 41.19], [-1.81, 1.94, 41.18], [-9.8, 0.52, 41.46], [-2.75, 0.52, 38.82], [-0.09, 4.84, 38.83], [-0.08, 1.93, 38.83], [-2.74, 3.38, 38.79], [-9.84, 3.38, 36.39], [-1.81, 4.8, 36.39], [-1.81, 1.95, 36.39], [-9.78, 0.51, 36.39], [-2.66, 0.53, 33.86], [-0.16, 4.83, 33.85], [-0.08, 1.93, 33.98], [-2.74, 3.43, 33.97], [-9.76, 3.35, 31.59], [-1.74, 4.96, 31.1], [-1.73, 2.05, 31.66], [-9.48, 0.45, 31.09], [-4.52, 3.38, 41.25], [-7.12, 4.82, 41.19], [-7.12, 1.94, 41.18], [-4.49, 0.52, 41.46], [-8.06, 0.52, 38.82], [-5.4, 4.84, 38.83], [-5.39, 1.93, 38.83], [-8.06, 3.38, 38.79], [-4.53, 3.38, 36.39], [-7.12, 4.8, 36.39], [-7.12, 1.95, 36.39], [-4.47, 0.51, 36.39], [-8.0, 0.5, 33.94], [-5.4, 4.82, 34.0], [-5.38, 1.93, 33.99], [-8.12, 3.37, 34.04], [-4.41, 3.35, 31.62], [-7.05, 4.71, 31.6], [-7.05, 1.94, 31.63], [-4.63, 0.44, 31.1]], "largest_force_eV_per_A": 0.058}, "notes_on_the_results": {"known_limit": "Against measurements of liquid metals on crystals with a gap, this method's works of separation did worse than predicting no change. They are those of ideal, clean faces, and can be many times the measured ones, above all on diamond, SiC and nitrides. ", "warnings": ["r²SCAN all but closes InN's gap, so its edges are less sure.", "The Fermi level has reached r²SCAN's own conduction band, whose carriers hold it back, so the barriers are less sure. The edges are read just behind the relaxed atoms.", "A negative barrier's size isn't reliable, since the edges were corrected after the charge had settled, and the k-mesh misses the band's extremum. It means that there is little or no barrier, and that the other is about the gap."]}, "run_times": ["structure search with the learned potential PET-MAD and D3 (136 atoms): 281 s on 16 vCPUs (AMD EPYC).", "r²SCAN+rVV10 potentials and edges of a bulk crystal in our DFT code (4 atoms): 4 s on 16 vCPUs (AMD EPYC).", "HSE06 band edges of a bulk crystal in our DFT code (4 atoms): 6 s on 16 vCPUs (AMD EPYC).", "r²SCAN+rVV10 relaxation of a slab in our DFT code, 3 runs (40 to 136 atoms): 60 to 251 s each on 16 vCPUs (AMD EPYC, Intel Xeon).", "r²SCAN+rVV10 single point of a slab in our DFT code (136 atoms): 252 s on 60 vCPUs (AMD EPYC).", "r²SCAN+rVV10 single point of a slab in our DFT code, 2 runs (40 to 96 atoms): 59 to 65 s each on 16 vCPUs (AMD EPYC)."]}